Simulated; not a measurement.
{"material": "Pmc2₁ AlGaN₂(010) [wurtzite (10-10)] on P4₃2₁2 ZnP₂(001)", "family": "junctions of semiconductors and insulators", "design": {"substrate": "ZnP2", "film": "AlGaN2", "fit": 1}, "method": "One abrupt interface between two stoichiometric slabs in vacuum, at 0 K, with the film strained to the substrate. Indices are on the axes of each space group's standard setting. Each crystal was relaxed beforehand in r²SCAN+rVV10 in VASP. The learned potential PET-MAD ranked its faces and endings, and with D3 chose the arrangement, and but for magnetic metals and some other magnets set the film's thinning and inner displacements and each slab's far face, which DFT holds as they are. r²SCAN+rVV10 in our DFT code (PAW, 480 eV, dipole correction) relaxed up to 6 Å on each side of the interface, and the same atoms of each slab alone, for up to three pairs of endings. The values are those of the pair with the highest work of separation less the cost of its two cuts, which is the potential's less what the bare slabs gain in DFT. Band edges are those of the unstrained bulk crystals in HSE06, plus any spin–orbit shift from r²SCAN in VASP, lined up by the atoms' potentials in each slab's middle, and followed to the interface along any field there.", "check_against_measurements": {"summary": "The valence offsets were compared with published measurements on 103 pairs, whatever face was measured, and the conduction offsets on 40, many of them derived from measured gaps. They were 0.91 and 0.93 eV off (root mean square). Half of the valence offsets were within 0.38 eV, but 19 missed by over 1 eV, and the worst by 3.9 eV. Sorted afterwards, those with a face that is said to be made neutral by a partly filled plane, or with a warning of a field, did no better than predicting no change, and those with a gap of over 6 eV were about 1.2 eV off. The work and the dipole are unchecked. About a fifth of the library was added after this comparison: most of its magnets, ordered alloys and semimetals, every crystal of over 24 atoms, and those with Pr, Nd or a noble gas.", "properties": {"valence offset": {"bar": "missed, with a mean error in a change of 0.92 eV, against a bar of 0.35 and 1.76 for predicting no change", "least_change_taken_as_resolved": "0.95 eV"}, "conduction offset": {"bar": "missed, with a mean error in a change of 0.70 eV, against a bar of 0.35 and 1.42 for predicting no change", "least_change_taken_as_resolved": "0.95 eV"}}}, "warnings": ["Under this face, AlGaN₂'s ordered cell has planes with unlike shares of Ga and Al, where a random alloy's are alike. So its bare levels and the values belong to this ordering and ending, and needn't be the alloy's.", "AlGaN₂ is a small ordered cell, which stands for a crystal whose mixed atoms are usually disordered. Its gap and band edges may differ from a random one's by a few tenths of an eV.", "Nothing tests how far the two crystals would react in time, or whether this interface could be grown. Other faces, endings or oxygen contents can give very different values."], "substrate": {"formula": "ZnP2", "space_group": "P4_32_12", "lattice_lengths_A": [5.037, 5.037, 18.366], "face": "(001)", "cells_in_the_ending": 1, "outer_planes_before_relaxing": "ZnP, P₂ at 1.4 Å, ZnP at 2.7 Å", "on_the_relaxed_bare_face": "each element's outermost atom lies at a depth of 0.0 Å for P and 0.4 Å for Zn", "hse06_gap_eV": 2.12, "r2scan_rvv10_gap_without_spin_orbit_coupling_eV": 1.59, "spin_orbit_coupling_included": true, "bare_ionisation_energy_eV": 5.39, "bare_electron_affinity_eV": 3.26}, "film": {"formula": "AlGaN2", "space_group": "Pmc2_1", "lattice_lengths_A": [3.141, 5.435, 5.088], "face": "(010)", "cells_in_the_ending": 1, "outer_planes_before_relaxing": "GaN, AlN at 0.9 Å, AlN at 2.7 Å", "on_the_relaxed_bare_face": "each element's outermost atom lies at a depth of 0.0 Å for N, 0.2 Å for Ga and 0.8 Å for Al", "note": "The lattice lengths are the unstrained crystal's, and the bare levels the strained film's.", "hse06_gap_eV": 4.39, "r2scan_rvv10_gap_without_spin_orbit_coupling_eV": 3.55, "spin_orbit_coupling_included": true, "bare_ionisation_energy_eV": 6.84, "bare_electron_affinity_eV": 2.45}, "fit": "5 cells of AlGaN₂(010) on 3 of ZnP₂(001), with [001] along [100], in 76.1 Å² and 232 atoms; the film is strained by −1.0% and −3.8% in the plane and +1.7% along its normal", "values": {"valence_offset_eV": -1.28, "conduction_offset_eV": 0.98, "work_of_separation_J_per_m2": 1.72, "shortest_distance_across_A": 1.97, "interface_dipole_eV": 0.16, "alignment": "straddling (type I), with the lower conduction edge in ZnP₂ and the higher valence edge in ZnP₂"}, "standard_errors": {}, "definitions": {"valence_offset_eV": "The film's valence edge less the substrate's.", "conduction_offset_eV": "The film's conduction edge less the substrate's.", "work_of_separation_J_per_m2": "The energy to part the interface into two relaxed slabs, with the film still strained.", "shortest_distance_across_A": "The shortest distance between an atom of the substrate and one of the film.", "interface_dipole_eV": "How far joining raises the film's levels against the substrate's, from where a common vacuum level puts them."}, "search": ["the learned potential PET-MAD, with D3's dispersion, relaxed 32 placings, and has a work of separation of 1.84 J/m² for this one", "ZnP₂ ends, before relaxing and in one cell of its face, in ZnP, P₂ at 1.4 Å, ZnP at 2.7 Å", "AlGaN₂ ends, before relaxing and in one cell of its face, in GaN, AlN at 0.9 Å, AlN at 2.7 Å", "AlGaN₂'s indices are on its ordered cell's axes, and its (010) is the (10-10) face of its parent wurtzite"], "other_endings": [], "bonding": "shortest distance across 1.97 Å (N–Zn, the film's atom first); contacts within 1.17 times their covalent radii and 0.7 Å of both atoms' shortest: N–Zn 3.9 per nm² at 1.97–2.06 Å, Ga–P 3.9 per nm² at 2.36–2.49 Å", "structure": {"cell_A": [[5.037, 0.0, 0.0], [0.0, 15.11, 0.0], [0.0, 0.0, 51.84]], "symbols": "Zn P P P P Zn Zn P P P P Zn Zn P P P P Zn Zn P P P P Zn Zn P P P P Zn Zn P P P P Zn Zn P P P P Zn Zn P P P P Zn Zn P P P P Zn Zn P P P P Zn Zn P P P P Zn Zn P P P P Zn Ga N Al N N Al N Ga Ga N Al N N Al N Ga Ga N Al N N Al N Ga Ga N Al N N Al N Ga Ga N Al N N Al N Ga Ga N Al N N Al N Ga Ga N Al N N Al N Ga Ga N Al N N Al N Ga Ga N Al N N Al N Ga Ga N Al N N Al N Ga Ga N Al N N Al N Ga Ga N Al N N Al N Ga Ga N Al N N Al N Ga Ga N Al N N Al N Ga Ga N Al N N Al N Ga Ga N Al N N Al N Ga Ga N Al N N Al N Ga Ga N Al N N Al N Ga Ga N Al N N Al N Ga Ga N Al N N Al N Ga", "substrate_atoms": 72, "positions_from_the_learned_potential_A": [[2.03, 4.4, 7.02], [3.63, 1.01, 6.61], [2.63, 2.39, 7.96], [0.03, 0.04, 8.0], [0.97, 1.59, 9.2], [4.34, 3.27, 9.35], [1.74, 0.68, 11.2], [3.43, 4.04, 11.36], [5.0, 4.94, 12.55], [2.56, 2.42, 12.58], [4.12, 1.52, 13.78], [0.77, 3.2, 13.93], [3.2, 0.77, 15.79], [1.52, 4.12, 15.95], [2.42, 2.56, 17.14], [4.94, 5.0, 17.18], [4.04, 3.44, 18.39], [0.68, 1.74, 18.52], [3.27, 4.35, 20.44], [1.59, 0.96, 20.51], [0.05, 0.05, 21.73], [2.44, 2.57, 21.76], [0.8, 3.38, 22.91], [4.12, 1.68, 23.19], [2.03, 9.44, 7.02], [3.63, 6.05, 6.61], [2.63, 7.43, 7.96], [0.03, 5.07, 8.0], [0.97, 6.63, 9.2], [4.34, 8.3, 9.35], [1.74, 5.72, 11.2], [3.43, 9.07, 11.36], [5.0, 9.98, 12.55], [2.56, 7.46, 12.58], [4.12, 6.56, 13.78], [0.77, 8.24, 13.93], [3.2, 5.81, 15.79], [1.52, 9.16, 15.95], [2.42, 7.6, 17.14], [4.94, 10.03, 17.18], [4.06, 8.45, 18.36], [0.7, 6.76, 18.54], [3.27, 9.36, 20.35], [1.55, 6.02, 20.6], [5.02, 5.14, 21.84], [2.43, 7.69, 21.76], [0.87, 8.67, 22.93], [4.2, 6.95, 23.17], [2.03, 14.48, 7.02], [3.63, 11.08, 6.61], [2.63, 12.47, 7.96], [0.03, 10.11, 8.0], [0.97, 11.66, 9.2], [4.34, 13.34, 9.35], [1.74, 10.75, 11.2], [3.43, 14.11, 11.36], [5.0, 15.01, 12.55], [2.56, 12.5, 12.58], [4.12, 11.59, 13.78], [0.77, 13.27, 13.93], [3.2, 10.85, 15.79], [1.52, 14.2, 15.95], [2.42, 12.63, 17.14], [4.94, 15.07, 17.18], [4.06, 13.5, 18.35], [0.68, 11.81, 18.49], [3.31, 14.41, 20.35], [1.55, 10.98, 20.44], [4.99, 10.22, 21.7], [2.47, 12.61, 21.6], [0.96, 13.45, 22.8], [4.13, 12.0, 23.15], [4.43, 9.85, 44.98], [1.18, 9.85, 45.23], [1.73, 11.36, 44.39], [3.6, 11.36, 44.26], [1.09, 11.36, 42.56], [4.27, 11.36, 42.46], [3.67, 9.85, 41.57], [1.72, 9.85, 41.57], [4.25, 9.85, 39.73], [1.16, 9.85, 39.71], [1.74, 11.36, 38.79], [3.61, 11.36, 38.74], [1.09, 11.36, 37.03], [4.26, 11.36, 36.98], [3.68, 9.85, 36.06], [1.73, 9.85, 36.04], [4.25, 9.85, 34.21], [1.16, 9.85, 34.19], [1.74, 11.36, 33.27], [3.61, 11.36, 33.21], [1.09, 11.36, 31.51], [4.26, 11.36, 31.45], [3.68, 9.85, 30.53], [1.73, 9.85, 30.51], [4.25, 9.86, 28.69], [1.15, 9.87, 28.67], [1.74, 11.35, 27.7], [3.62, 11.37, 27.68], [1.09, 11.35, 25.88], [4.24, 11.32, 25.9], [3.68, 9.86, 24.99], [1.81, 9.8, 24.95], [4.43, 12.87, 44.98], [1.18, 12.87, 45.23], [1.73, 14.38, 44.39], [3.6, 14.38, 44.26], [1.09, 14.38, 42.56], [4.27, 14.38, 42.46], [3.67, 12.87, 41.57], [1.72, 12.87, 41.57], [4.25, 12.87, 39.73], [1.16, 12.88, 39.71], [1.74, 14.39, 38.79], [3.61, 14.38, 38.74], [1.09, 14.38, 37.03], [4.26, 14.39, 36.98], [3.68, 12.88, 36.06], [1.73, 12.87, 36.04], [4.25, 12.87, 34.21], [1.16, 12.88, 34.19], [1.74, 14.39, 33.27], [3.61, 14.38, 33.21], [1.09, 14.38, 31.51], [4.26, 14.39, 31.45], [3.68, 12.88, 30.53], [1.73, 12.87, 30.51], [4.25, 12.87, 28.67], [1.15, 12.85, 28.65], [1.75, 14.37, 27.79], [3.61, 14.38, 27.64], [1.09, 14.39, 26.01], [4.26, 14.36, 25.84], [3.68, 12.83, 24.96], [1.79, 12.91, 25.02], [4.43, 0.78, 44.98], [1.18, 0.78, 45.23], [1.73, 2.29, 44.39], [3.6, 2.29, 44.26], [1.09, 2.3, 42.56], [4.27, 2.29, 42.46], [3.67, 0.78, 41.57], [1.72, 0.79, 41.57], [4.25, 0.78, 39.73], [1.16, 0.79, 39.71], [1.74, 2.3, 38.79], [3.61, 2.29, 38.74], [1.09, 2.29, 37.03], [4.26, 2.3, 36.98], [3.68, 0.79, 36.06], [1.73, 0.78, 36.04], [4.25, 0.78, 34.21], [1.16, 0.79, 34.19], [1.74, 2.3, 33.27], [3.61, 2.29, 33.21], [1.09, 2.29, 31.51], [4.26, 2.3, 31.45], [3.68, 0.79, 30.53], [1.73, 0.78, 30.51], [4.25, 0.77, 28.69], [1.16, 0.78, 28.67], [1.75, 2.3, 27.8], [3.61, 2.28, 27.72], [1.09, 2.32, 26.01], [4.26, 2.34, 25.96], [3.7, 0.83, 24.98], [1.88, 0.8, 25.31], [4.43, 3.8, 44.98], [1.18, 3.81, 45.23], [1.73, 5.32, 44.39], [3.6, 5.32, 44.26], [1.09, 5.32, 42.56], [4.27, 5.32, 42.46], [3.67, 3.8, 41.57], [1.72, 3.81, 41.57], [4.25, 3.81, 39.73], [1.16, 3.81, 39.71], [1.74, 5.32, 38.79], [3.61, 5.31, 38.74], [1.09, 5.31, 37.03], [4.26, 5.32, 36.98], [3.68, 3.81, 36.06], [1.73, 3.8, 36.04], [4.25, 3.81, 34.21], [1.16, 3.81, 34.19], [1.74, 5.32, 33.27], [3.61, 5.31, 33.21], [1.09, 5.31, 31.51], [4.26, 5.32, 31.45], [3.68, 3.81, 30.53], [1.73, 3.8, 30.51], [4.24, 3.81, 28.7], [1.14, 3.8, 28.68], [1.75, 5.3, 27.78], [3.61, 5.32, 27.69], [1.09, 5.29, 25.98], [4.25, 5.27, 25.91], [3.68, 3.79, 25.04], [1.82, 3.81, 24.99], [4.43, 6.83, 44.98], [1.18, 6.83, 45.23], [1.73, 8.34, 44.39], [3.6, 8.34, 44.26], [1.09, 8.34, 42.56], [4.27, 8.34, 42.46], [3.67, 6.83, 41.57], [1.72, 6.83, 41.57], [4.25, 6.83, 39.73], [1.16, 6.83, 39.71], [1.74, 8.34, 38.79], [3.61, 8.33, 38.74], [1.09, 8.33, 37.03], [4.26, 8.34, 36.98], [3.68, 6.83, 36.06], [1.73, 6.83, 36.04], [4.25, 6.83, 34.21], [1.16, 6.83, 34.19], [1.74, 8.34, 33.27], [3.61, 8.33, 33.21], [1.09, 8.33, 31.51], [4.26, 8.34, 31.45], [3.68, 6.83, 30.53], [1.73, 6.83, 30.51], [4.25, 6.83, 28.69], [1.16, 6.82, 28.67], [1.75, 8.36, 27.81], [3.61, 8.34, 27.7], [1.09, 8.36, 26.05], [4.26, 8.39, 25.92], [3.69, 6.83, 25.06], [1.86, 6.84, 25.35]], "relaxed_positions_A": [[2.03, 4.4, 7.02], [3.63, 1.01, 6.61], [2.63, 2.39, 7.96], [0.03, 0.04, 8.0], [0.97, 1.59, 9.2], [4.34, 3.27, 9.35], [1.74, 0.68, 11.2], [3.43, 4.04, 11.36], [5.0, 4.94, 12.55], [2.56, 2.42, 12.58], [4.12, 1.52, 13.78], [0.77, 3.2, 13.93], [3.2, 0.77, 15.79], [1.52, 4.12, 15.95], [2.42, 2.56, 17.14], [4.94, 5.0, 17.18], [4.03, 3.44, 18.4], [0.67, 1.75, 18.52], [3.28, 4.36, 20.45], [1.59, 0.97, 20.53], [0.04, 0.04, 21.75], [2.44, 2.58, 21.78], [0.8, 3.39, 22.94], [4.12, 1.66, 23.21], [2.03, 9.44, 7.02], [3.63, 6.05, 6.61], [2.63, 7.43, 7.96], [0.03, 5.07, 8.0], [0.97, 6.63, 9.2], [4.34, 8.3, 9.35], [1.74, 5.72, 11.2], [3.43, 9.07, 11.36], [5.0, 9.98, 12.55], [2.56, 7.46, 12.58], [4.12, 6.56, 13.78], [0.77, 8.24, 13.93], [3.2, 5.81, 15.79], [1.52, 9.16, 15.95], [2.42, 7.6, 17.14], [4.94, 10.03, 17.18], [4.05, 8.45, 18.37], [0.7, 6.76, 18.55], [3.27, 9.37, 20.35], [1.55, 6.03, 20.62], [5.02, 5.15, 21.86], [2.46, 7.7, 21.78], [0.9, 8.68, 22.95], [4.22, 6.97, 23.2], [2.03, 14.48, 7.02], [3.63, 11.08, 6.61], [2.63, 12.47, 7.96], [0.03, 10.11, 8.0], [0.97, 11.66, 9.2], [4.34, 13.34, 9.35], [1.74, 10.75, 11.2], [3.43, 14.11, 11.36], [5.0, 15.01, 12.55], [2.56, 12.5, 12.58], [4.12, 11.59, 13.78], [0.77, 13.27, 13.93], [3.2, 10.85, 15.79], [1.52, 14.2, 15.95], [2.42, 12.63, 17.14], [4.94, 15.07, 17.18], [4.05, 13.5, 18.36], [0.67, 11.82, 18.49], [3.3, 14.42, 20.35], [1.54, 10.99, 20.46], [4.99, 10.24, 21.73], [2.49, 12.61, 21.61], [0.98, 13.47, 22.82], [4.15, 12.02, 23.17], [4.45, 9.85, 45.02], [1.19, 9.85, 45.26], [1.75, 11.36, 44.43], [3.61, 11.36, 44.29], [1.11, 11.36, 42.6], [4.28, 11.36, 42.49], [3.68, 9.85, 41.61], [1.74, 9.85, 41.61], [4.27, 9.85, 39.77], [1.17, 9.85, 39.75], [1.75, 11.36, 38.83], [3.63, 11.36, 38.77], [1.11, 11.35, 37.07], [4.27, 11.36, 37.01], [3.69, 9.85, 36.09], [1.75, 9.85, 36.07], [4.27, 9.85, 34.24], [1.17, 9.85, 34.22], [1.75, 11.36, 33.3], [3.63, 11.36, 33.25], [1.11, 11.35, 31.54], [4.27, 11.36, 31.49], [3.69, 9.85, 30.56], [1.75, 9.85, 30.55], [4.26, 9.86, 28.71], [1.17, 9.87, 28.7], [1.75, 11.35, 27.73], [3.63, 11.36, 27.72], [1.1, 11.36, 25.91], [4.25, 11.33, 25.93], [3.68, 9.85, 25.03], [1.82, 9.79, 24.99], [4.45, 12.87, 45.02], [1.19, 12.87, 45.26], [1.75, 14.38, 44.43], [3.61, 14.38, 44.29], [1.11, 14.38, 42.6], [4.28, 14.38, 42.49], [3.68, 12.87, 41.61], [1.74, 12.87, 41.61], [4.27, 12.87, 39.77], [1.17, 12.87, 39.75], [1.75, 14.38, 38.83], [3.63, 14.38, 38.77], [1.11, 14.38, 37.07], [4.27, 14.38, 37.01], [3.69, 12.87, 36.09], [1.75, 12.87, 36.07], [4.27, 12.87, 34.24], [1.17, 12.87, 34.22], [1.75, 14.38, 33.3], [3.63, 14.38, 33.25], [1.11, 14.38, 31.54], [4.27, 14.38, 31.49], [3.69, 12.87, 30.56], [1.75, 12.87, 30.55], [4.26, 12.87, 28.7], [1.17, 12.85, 28.69], [1.76, 14.37, 27.81], [3.62, 14.38, 27.68], [1.09, 14.39, 26.04], [4.27, 14.36, 25.87], [3.68, 12.83, 25.0], [1.8, 12.92, 25.03], [4.45, 0.78, 45.02], [1.19, 0.78, 45.26], [1.75, 2.29, 44.43], [3.61, 2.29, 44.29], [1.11, 2.3, 42.6], [4.28, 2.29, 42.49], [3.68, 0.78, 41.61], [1.74, 0.78, 41.61], [4.27, 0.78, 39.77], [1.17, 0.79, 39.75], [1.75, 2.3, 38.83], [3.63, 2.29, 38.77], [1.11, 2.29, 37.07], [4.27, 2.3, 37.01], [3.69, 0.79, 36.09], [1.75, 0.78, 36.07], [4.27, 0.78, 34.24], [1.17, 0.79, 34.22], [1.75, 2.3, 33.3], [3.63, 2.29, 33.25], [1.11, 2.29, 31.54], [4.27, 2.3, 31.49], [3.69, 0.79, 30.56], [1.75, 0.78, 30.55], [4.27, 0.77, 28.71], [1.17, 0.78, 28.71], [1.76, 2.3, 27.82], [3.62, 2.28, 27.76], [1.09, 2.31, 26.05], [4.25, 2.34, 25.98], [3.7, 0.82, 25.01], [1.87, 0.8, 25.29], [4.45, 3.8, 45.02], [1.19, 3.8, 45.26], [1.75, 5.32, 44.43], [3.61, 5.31, 44.29], [1.11, 5.32, 42.6], [4.28, 5.32, 42.49], [3.68, 3.8, 41.61], [1.74, 3.81, 41.61], [4.27, 3.8, 39.77], [1.17, 3.81, 39.75], [1.75, 5.32, 38.83], [3.63, 5.31, 38.77], [1.11, 5.31, 37.07], [4.27, 5.32, 37.01], [3.69, 3.81, 36.09], [1.75, 3.8, 36.07], [4.27, 3.8, 34.24], [1.17, 3.81, 34.22], [1.75, 5.32, 33.3], [3.63, 5.31, 33.25], [1.11, 5.31, 31.54], [4.27, 5.32, 31.49], [3.69, 3.81, 30.56], [1.75, 3.8, 30.55], [4.26, 3.81, 28.72], [1.16, 3.81, 28.71], [1.75, 5.31, 27.8], [3.62, 5.32, 27.73], [1.08, 5.3, 26.01], [4.25, 5.28, 25.93], [3.67, 3.79, 25.08], [1.82, 3.81, 25.02], [4.45, 6.83, 45.02], [1.19, 6.83, 45.26], [1.75, 8.34, 44.43], [3.61, 8.34, 44.29], [1.11, 8.34, 42.6], [4.28, 8.34, 42.49], [3.68, 6.83, 41.61], [1.74, 6.83, 41.61], [4.27, 6.83, 39.77], [1.17, 6.83, 39.75], [1.75, 8.34, 38.83], [3.63, 8.33, 38.77], [1.11, 8.33, 37.07], [4.27, 8.34, 37.01], [3.69, 6.83, 36.09], [1.75, 6.83, 36.07], [4.27, 6.83, 34.24], [1.17, 6.83, 34.22], [1.75, 8.34, 33.3], [3.63, 8.33, 33.25], [1.11, 8.33, 31.54], [4.27, 8.34, 31.49], [3.69, 6.83, 30.56], [1.75, 6.83, 30.55], [4.27, 6.83, 28.71], [1.17, 6.82, 28.71], [1.76, 8.35, 27.83], [3.62, 8.34, 27.74], [1.08, 8.36, 26.09], [4.25, 8.39, 25.95], [3.67, 6.83, 25.08], [1.84, 6.85, 25.31]], "largest_force_eV_per_A": 0.049}, "run_times": ["structure search with the learned potential PET-MAD and D3 (232 atoms): 504 s on 16 vCPUs (AMD EPYC).", "r²SCAN+rVV10 potentials and edges of a bulk crystal in our DFT code, 2 runs (8 to 24 atoms): 5 to 7 s each on 16 vCPUs (AMD EPYC).", "HSE06 band edges of a bulk crystal in our DFT code (24 atoms): 18 s on 60 vCPUs (AMD EPYC).", "HSE06 band edges of a bulk crystal in our DFT code (8 atoms): 7 s on 16 vCPUs (AMD EPYC).", "r²SCAN+rVV10 relaxation of a slab in our DFT code, 3 runs (72 to 232 atoms): 109 to 586 s each on 16 vCPUs (AMD EPYC, Intel Xeon).", "r²SCAN+rVV10 single point of a slab in our DFT code, 3 runs (72 to 232 atoms): 52 to 189 s each on 16 vCPUs (AMD EPYC, Intel Xeon)."]}